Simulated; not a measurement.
{"formula": "SrNb4O11", "space_group": "P6_322", "property": "infrared spectrum", "method": {"name": "r²SCAN, from the harmonic vibrations at Γ and the Born charges", "program": "dft", "known_error": "In our tests of r²SCAN on 200 measured infrared and Raman lines of 41 crystals, half of the frequencies were within 1.6% and nine in ten within 7%, soft ones worst, but no intensity was compared with a measurement."}, "notes": ["By symmetry, the optical modes are 6A1 + 16E2, seen in Raman spectra alone; 9A2, seen in infrared spectra alone; 15E1, seen in both Raman and infrared spectra; and 8B1 + 8B2, seen in neither.", "Only a few kinds of bond are examined in naming a mode's motion, so it may also stretch others.", "The lines are at their harmonic, transverse frequencies. Stability away from Γ wasn't calculated. Intensities are areas, averaged over directions and for a mole of the formula as it's written. A relative one has the largest as 100, and is null where symmetry forbids the line. Brackets give the direction of the field that is absorbed. Only the main shares of the kinetic energy are given.", "The remaining notes are on the crystal's structure and ground state.", "In a wide-gap oxide of Ti, V, Nb, Ta, Mo or W, the gap in r²SCAN is typically 0 to 15% below the measured edge of absorption, by our tests."], "caution": "Some of these results are doubtful; see the notes after them.", "values": {"infrared_active_lines": 24, "strongest_line_cm-1": 64, "its_intensity_km_per_mol": 5265, "total_intensity_km_per_mol": 36133, "highest_polar_longitudinal_frequency_cm-1": 869, "lines": [{"frequency_cm-1": 64, "symmetry": "A2 (∥ c)", "relative_intensity": 100, "raman_active": false, "kinetic_energy": "Nb 58%, O 23%, Sr 19%"}, {"frequency_cm-1": 77, "symmetry": "E2", "relative_intensity": null, "raman_active": true, "kinetic_energy": "Nb 86%"}, {"frequency_cm-1": 96, "symmetry": "E1 (⊥ c)", "relative_intensity": 66, "raman_active": true, "kinetic_energy": "Nb 58%, Sr 27%"}, {"frequency_cm-1": 107, "symmetry": "E2", "relative_intensity": null, "raman_active": true, "kinetic_energy": "Sr 55%, Nb 35%"}, {"frequency_cm-1": 115, "symmetry": "E1 (⊥ c)", "relative_intensity": 2, "raman_active": true, "kinetic_energy": "Nb 88%"}, {"frequency_cm-1": 137, "symmetry": "B1", "relative_intensity": null, "raman_active": false, "kinetic_energy": "Sr 93%"}, {"frequency_cm-1": 144, "symmetry": "E2", "relative_intensity": null, "raman_active": true, "kinetic_energy": "O 67%, Nb 27%"}, {"frequency_cm-1": 165, "symmetry": "E1 (⊥ c)", "relative_intensity": 64, "raman_active": true, "kinetic_energy": "O 49%, Sr 33%, Nb 17%"}, {"frequency_cm-1": 167, "symmetry": "A2 (∥ c)", "relative_intensity": 59, "raman_active": false, "kinetic_energy": "Sr 62%, O 35%"}, {"frequency_cm-1": 170, "symmetry": "B2", "relative_intensity": null, "raman_active": false, "kinetic_energy": "Nb 51%, O 49%"}, {"frequency_cm-1": 188, "symmetry": "E1 (⊥ c)", "relative_intensity": 0, "raman_active": true, "kinetic_energy": "O 94%"}, {"frequency_cm-1": 191, "symmetry": "E2", "relative_intensity": null, "raman_active": true, "kinetic_energy": "Nb 51%, O 27%, Sr 22%"}, {"frequency_cm-1": 197, "symmetry": "E2", "relative_intensity": null, "raman_active": true, "kinetic_energy": "O 86%"}, {"frequency_cm-1": 200, "symmetry": "A2 (∥ c)", "relative_intensity": 2, "raman_active": false, "kinetic_energy": "O 98%"}, {"frequency_cm-1": 207, "symmetry": "B2", "relative_intensity": null, "raman_active": false, "kinetic_energy": "O 92%"}, {"frequency_cm-1": 211, "symmetry": "B1", "relative_intensity": null, "raman_active": false, "kinetic_energy": "Nb 74%, O 25%"}, {"frequency_cm-1": 218, "symmetry": "A1", "relative_intensity": null, "raman_active": true, "kinetic_energy": "O 56%, Nb 44%"}, {"frequency_cm-1": 223, "symmetry": "B1", "relative_intensity": null, "raman_active": false, "kinetic_energy": "O 87%"}, {"frequency_cm-1": 223, "symmetry": "E2", "relative_intensity": null, "raman_active": true, "kinetic_energy": "O 52%, Nb 45%"}, {"frequency_cm-1": 230, "symmetry": "E1 (⊥ c)", "relative_intensity": 26, "raman_active": true, "kinetic_energy": "O 52%, Nb 32%, Sr 16%"}, {"frequency_cm-1": 232, "symmetry": "A1", "relative_intensity": null, "raman_active": true, "kinetic_energy": "O 56%, Nb 44%"}, {"frequency_cm-1": 255, "symmetry": "E2", "relative_intensity": null, "raman_active": true, "kinetic_energy": "O 65%, Nb 30%"}, {"frequency_cm-1": 273, "symmetry": "E1 (⊥ c)", "relative_intensity": 60, "raman_active": true, "kinetic_energy": "O 80%, Nb 20%"}, {"frequency_cm-1": 284, "symmetry": "B2", "relative_intensity": null, "raman_active": false, "kinetic_energy": "Nb 88%"}, {"frequency_cm-1": 287, "symmetry": "B1", "relative_intensity": null, "raman_active": false, "kinetic_energy": "Nb 75%, O 19%"}, {"frequency_cm-1": 292, "symmetry": "A2 (∥ c)", "relative_intensity": 8, "raman_active": false, "kinetic_energy": "Nb 81%, O 16%"}, {"frequency_cm-1": 320, "symmetry": "E2", "relative_intensity": null, "raman_active": true, "kinetic_energy": "O 93%"}, {"frequency_cm-1": 321, "symmetry": "E1 (⊥ c)", "relative_intensity": 8, "raman_active": true, "kinetic_energy": "O 56%, Nb 43%"}, {"frequency_cm-1": 328, "symmetry": "B1", "relative_intensity": null, "raman_active": false, "kinetic_energy": "O 87%"}, {"frequency_cm-1": 334, "symmetry": "E2", "relative_intensity": null, "raman_active": true, "kinetic_energy": "Nb 59%, O 41%"}, {"frequency_cm-1": 335, "symmetry": "A2 (∥ c)", "relative_intensity": 29, "raman_active": false, "kinetic_energy": "O 92%"}, {"frequency_cm-1": 347, "symmetry": "A1", "relative_intensity": null, "raman_active": true, "kinetic_energy": "O 98%"}, {"frequency_cm-1": 350, "symmetry": "B2", "relative_intensity": null, "raman_active": false, "kinetic_energy": "O 83%, Nb 17%"}, {"frequency_cm-1": 353, "symmetry": "E1 (⊥ c)", "relative_intensity": 0, "raman_active": true, "kinetic_energy": "O 78%, Nb 22%"}, {"frequency_cm-1": 373, "symmetry": "A2 (∥ c)", "relative_intensity": 20, "raman_active": false, "kinetic_energy": "O 69%, Nb 30%"}, {"frequency_cm-1": 380, "symmetry": "E1 (⊥ c)", "relative_intensity": 64, "raman_active": true, "kinetic_energy": "O 97%", "motion": "stretches Nb–O"}, {"frequency_cm-1": 382, "symmetry": "E2", "relative_intensity": null, "raman_active": true, "kinetic_energy": "O 92%", "motion": "stretches Nb–O"}, {"frequency_cm-1": 409, "symmetry": "A2 (∥ c)", "relative_intensity": 40, "raman_active": false, "kinetic_energy": "O 60%, Nb 40%"}, {"frequency_cm-1": 409, "symmetry": "E2", "relative_intensity": null, "raman_active": true, "kinetic_energy": "O 66%, Nb 34%"}, {"frequency_cm-1": 420, "symmetry": "E1 (⊥ c)", "relative_intensity": 61, "raman_active": true, "kinetic_energy": "O 66%, Nb 34%", "motion": "stretches Nb–O"}, {"frequency_cm-1": 423, "symmetry": "B2", "relative_intensity": null, "raman_active": false, "kinetic_energy": "O 89%"}, {"frequency_cm-1": 450, "symmetry": "E2", "relative_intensity": null, "raman_active": true, "kinetic_energy": "O 99%", "motion": "stretches Nb–O"}, {"frequency_cm-1": 452, "symmetry": "E1 (⊥ c)", "relative_intensity": 11, "raman_active": true, "kinetic_energy": "O 96%", "motion": "stretches Nb–O"}, {"frequency_cm-1": 466, "symmetry": "B1", "relative_intensity": null, "raman_active": false, "kinetic_energy": "O 91%"}, {"frequency_cm-1": 469, "symmetry": "A1", "relative_intensity": null, "raman_active": true, "kinetic_energy": "O 90%"}, {"frequency_cm-1": 472, "symmetry": "B1", "relative_intensity": null, "raman_active": false, "kinetic_energy": "O 97%"}, {"frequency_cm-1": 480, "symmetry": "E2", "relative_intensity": null, "raman_active": true, "kinetic_energy": "O 94%", "motion": "stretches Nb–O"}, {"frequency_cm-1": 510, "symmetry": "A2 (∥ c)", "relative_intensity": 18, "raman_active": false, "kinetic_energy": "O 80%, Nb 20%", "motion": "stretches Nb–O"}, {"frequency_cm-1": 531, "symmetry": "E1 (⊥ c)", "relative_intensity": 18, "raman_active": true, "kinetic_energy": "O 87%", "motion": "stretches Nb–O"}, {"frequency_cm-1": 536, "symmetry": "B2", "relative_intensity": null, "raman_active": false, "kinetic_energy": "O 90%", "motion": "stretches Nb–O"}, {"frequency_cm-1": 537, "symmetry": "A1", "relative_intensity": null, "raman_active": true, "kinetic_energy": "O 100%"}, {"frequency_cm-1": 555, "symmetry": "A2 (∥ c)", "relative_intensity": 0, "raman_active": false, "kinetic_energy": "O 99%", "motion": "stretches Nb–O"}, {"frequency_cm-1": 567, "symmetry": "B2", "relative_intensity": null, "raman_active": false, "kinetic_energy": "O 93%", "motion": "stretches Nb–O"}, {"frequency_cm-1": 578, "symmetry": "E1 (⊥ c)", "relative_intensity": 17, "raman_active": true, "kinetic_energy": "O 97%", "motion": "stretches Nb–O"}, {"frequency_cm-1": 588, "symmetry": "E2", "relative_intensity": null, "raman_active": true, "kinetic_energy": "O 97%", "motion": "stretches Nb–O"}, {"frequency_cm-1": 607, "symmetry": "E1 (⊥ c)", "relative_intensity": 0, "raman_active": true, "kinetic_energy": "O 99%", "motion": "stretches Nb–O"}, {"frequency_cm-1": 621, "symmetry": "E2", "relative_intensity": null, "raman_active": true, "kinetic_energy": "O 99%", "motion": "stretches Nb–O"}, {"frequency_cm-1": 822, "symmetry": "B1", "relative_intensity": null, "raman_active": false, "kinetic_energy": "O 92%", "motion": "stretches Nb–O"}, {"frequency_cm-1": 838, "symmetry": "E1 (⊥ c)", "relative_intensity": 13, "raman_active": true, "kinetic_energy": "O 100%", "motion": "stretches Nb–O"}, {"frequency_cm-1": 843, "symmetry": "E2", "relative_intensity": null, "raman_active": true, "kinetic_energy": "O 99%", "motion": "stretches Nb–O"}, {"frequency_cm-1": 873, "symmetry": "A1", "relative_intensity": null, "raman_active": true, "kinetic_energy": "O 100%", "motion": "stretches Nb–O"}, {"frequency_cm-1": 882, "symmetry": "B2", "relative_intensity": null, "raman_active": false, "kinetic_energy": "O 91%", "motion": "stretches Nb–O"}]}, "structure": {"cell": {"a": 6.28, "c": 12.35}, "sites": [["Sr", "2c", "1/3", "2/3", 0.25], ["Nb", "2d", "1/3", "2/3", 0.75], ["Nb", "6g", 0.6446, 0, 0], ["O", "4f", "1/3", "2/3", 0.0346], ["O", "6g", 0.2425, 0, 0], ["O", "12i", 0.0626, 0.4367, 0.6538]], "relaxed_in": "r²SCAN", "starting_structure": "a guess, made by putting other elements into another crystal's structure, and relaxing or resizing it with learned potentials"}, "ground_state": {"method": "r²SCAN", "program": "dft", "energy_above_hull_meV_per_atom": 0, "magnetic_order": "none"}, "notes_on_the_results": {"notes": ["The Born charges, as means over directions and each element's atoms, are 2.53 for Sr, 7.81 for Nb and −3.07 for O. A line's dipole needn't follow from the mean Born charges, since their principal values run from 6.33 to 11.46 for Nb and from −6.35 to −0.98 for O.", "In this method a strain lowers the structure's energy, so it is mechanically unstable, and these values are for it undistorted."]}, "run_times": {"this_property": ["r²SCAN DFPT Γ-point phonons, permittivity and Born charges with their ground state (32 atoms, 32 k-points, further k-points of its own for the field's response): 83 s on 16 vCPUs (AMD EPYC).", "r²SCAN DFPT Γ-point phonons with their ground state (32 atoms, 108 k-points): 3.6 min on 16 vCPUs (AMD EPYC).", "Together these used 80 vCPU-minutes."]}}